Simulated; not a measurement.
{"series": "Diffusion of N along grain boundaries of Au (fcc)", "what_changes": "the boundary", "about": "These values are gathered from the members' own records, and the series may have further members that aren't given here. A pair of members is compared in the methods that have both. The methods disagree on it if two put it in opposite orders, each by more than any stated margin, and it's otherwise too close to tell if one is within that margin. Signs are counted likewise. A percentage is null where the mean size is within the margin. Agreement between methods doesn't show that they're right.", "quantities": [{"quantity": "activation energy in the easiest direction, in eV", "methods_and_checks": ["r²SCAN forms and saddles in the DFT code, from a learned potential's search, with the other methods as single points on those structures, scaled to their own lattices. They're at 0 K, with one defect in a small periodic cell. Each activation energy counts from the lowest state in its own cell, so a boundary that binds the mover can have a higher one than the crystal and still carry more. H, B, C, N and O were made to travel only as interstitials. This sort missed its lab check, of activation energies in metals. Differences between guests in one metal were off by 0.41 eV, or 148% of their measured size. Differences between metals' self-diffusion were off by 0.50 eV, or 54% of their measured size. Most guests' measurements are of the triple product, which includes segregation, and were compared with the route's top over the guest in the perfect crystal. The median of three of our higher-energy boundaries stood for a polycrystal. Each was taken in its easiest direction, though a real polycrystal needs the harder ones too."], "members": [{"member": "Σ11 (113)[1-10] symmetric tilt boundary", "r²SCAN": 0.67, "PBEsol": 0.74, "RPBE": 0.54}, {"member": "Σ5 (210)[001] symmetric tilt boundary", "note": "For N as an interstitial, at the boundary: its highest hop along [1-20] moves 5 atoms at once, by 6.5 Å in all, in a cell only 8.2 Å wide, so its barrier may depend on that width.", "r²SCAN": 0.52, "PBEsol": 0.45, "RPBE": 0.47}, {"member": "Σ5 (310)[001] symmetric tilt boundary", "r²SCAN": 0.54, "PBEsol": 0.47, "RPBE": 0.52}], "agreement": {"margin": 0.05, "all methods": {"on_each_member's_sign": {"agree": 3, "disagree": 0}, "on_each_pair's_order": {"agree": 1, "disagree": 0, "too_close_to_tell": 2}}, "PBEsol against r²SCAN": {"on_each_member's_sign": {"agree": 3, "disagree": 0}, "on_each_pair's_order": {"agree": 2, "disagree": 0, "too_close_to_tell": 1}, "mean_difference": -0.0233, "mean_absolute_difference_as_percent_of_the_mean_size": 12.1, "mean_absolute_difference_in_changes_between_members_as_percent_of_their_mean_size": 93.3}, "RPBE against r²SCAN": {"on_each_member's_sign": {"agree": 3, "disagree": 0}, "on_each_pair's_order": {"agree": 1, "disagree": 0, "too_close_to_tell": 2}, "mean_difference": -0.0667, "mean_absolute_difference_as_percent_of_the_mean_size": 11.6, "mean_absolute_difference_in_changes_between_members_as_percent_of_their_mean_size": 73.3}}}, {"quantity": "segregation energy of the lowest state, in eV (negative where it's bound)", "methods_and_checks": ["r²SCAN forms and saddles in the DFT code, from a learned potential's search, with the other methods as single points on those structures, scaled to their own lattices. They're at 0 K, with one defect in a small periodic cell. Each activation energy counts from the lowest state in its own cell, so a boundary that binds the mover can have a higher one than the crystal and still carry more. H, B, C, N and O were made to travel only as interstitials. This sort missed its lab check, of activation energies in metals. Differences between guests in one metal were off by 0.41 eV, or 148% of their measured size. Differences between metals' self-diffusion were off by 0.50 eV, or 54% of their measured size. Most guests' measurements are of the triple product, which includes segregation, and were compared with the route's top over the guest in the perfect crystal. The median of three of our higher-energy boundaries stood for a polycrystal. Each was taken in its easiest direction, though a real polycrystal needs the harder ones too."], "members": [{"member": "Σ11 (113)[1-10] symmetric tilt boundary", "r²SCAN": -0.35, "PBEsol": -0.5, "RPBE": -0.26}, {"member": "Σ5 (210)[001] symmetric tilt boundary", "note": "For N as an interstitial, at the boundary: its highest hop along [1-20] moves 5 atoms at once, by 6.5 Å in all, in a cell only 8.2 Å wide, so its barrier may depend on that width.", "r²SCAN": -0.59, "PBEsol": -0.73, "RPBE": -0.52}, {"member": "Σ5 (310)[001] symmetric tilt boundary", "r²SCAN": -0.71, "PBEsol": -0.87, "RPBE": -0.64}], "agreement": {"margin": 0.05, "all methods": {"on_each_member's_sign": {"agree": 3, "disagree": 0}, "on_each_pair's_order": {"agree": 3, "disagree": 0}}, "PBEsol against r²SCAN": {"on_each_member's_sign": {"agree": 3, "disagree": 0}, "on_each_pair's_order": {"agree": 3, "disagree": 0}, "mean_difference": -0.15, "mean_absolute_difference_as_percent_of_the_mean_size": 27.3, "mean_absolute_difference_in_changes_between_members_as_percent_of_their_mean_size": 5.6}, "RPBE against r²SCAN": {"on_each_member's_sign": {"agree": 3, "disagree": 0}, "on_each_pair's_order": {"agree": 3, "disagree": 0}, "mean_difference": 0.0767, "mean_absolute_difference_as_percent_of_the_mean_size": 13.9, "mean_absolute_difference_in_changes_between_members_as_percent_of_their_mean_size": 5.6}}}, {"quantity": "activation energy in the easiest direction less the perfect crystal's, in eV", "methods_and_checks": ["r²SCAN forms and saddles in the DFT code, from a learned potential's search, with the other methods as single points on those structures, scaled to their own lattices. They're at 0 K, with one defect in a small periodic cell. Each activation energy counts from the lowest state in its own cell, so a boundary that binds the mover can have a higher one than the crystal and still carry more. H, B, C, N and O were made to travel only as interstitials. This sort missed its lab check, of activation energies in metals. Differences between guests in one metal were off by 0.41 eV, or 148% of their measured size. Differences between metals' self-diffusion were off by 0.50 eV, or 54% of their measured size. Most guests' measurements are of the triple product, which includes segregation, and were compared with the route's top over the guest in the perfect crystal. The median of three of our higher-energy boundaries stood for a polycrystal. Each was taken in its easiest direction, though a real polycrystal needs the harder ones too."], "members": [{"member": "Σ11 (113)[1-10] symmetric tilt boundary", "r²SCAN": -0.06, "PBEsol": 0.01, "RPBE": -0.11}, {"member": "Σ5 (210)[001] symmetric tilt boundary", "note": "For N as an interstitial, at the boundary: its highest hop along [1-20] moves 5 atoms at once, by 6.5 Å in all, in a cell only 8.2 Å wide, so its barrier may depend on that width.", "r²SCAN": -0.21, "PBEsol": -0.28, "RPBE": -0.19}, {"member": "Σ5 (310)[001] symmetric tilt boundary", "r²SCAN": -0.18, "PBEsol": -0.26, "RPBE": -0.14}], "agreement": {"margin": 0.05, "all methods": {"on_each_member's_sign": {"agree": 2, "disagree": 0, "too_close_to_tell": 1}, "on_each_pair's_order": {"agree": 1, "disagree": 0, "too_close_to_tell": 2}}, "PBEsol against r²SCAN": {"on_each_member's_sign": {"agree": 2, "disagree": 0, "too_close_to_tell": 1}, "on_each_pair's_order": {"agree": 2, "disagree": 0, "too_close_to_tell": 1}, "mean_difference": -0.0267, "mean_absolute_difference_as_percent_of_the_mean_size": 48.9, "mean_absolute_difference_in_changes_between_members_as_percent_of_their_mean_size": 100.0}, "RPBE against r²SCAN": {"on_each_member's_sign": {"agree": 3, "disagree": 0}, "on_each_pair's_order": {"agree": 1, "disagree": 0, "too_close_to_tell": 2}, "mean_difference": 0.00333, "mean_absolute_difference_as_percent_of_the_mean_size": 24.4, "mean_absolute_difference_in_changes_between_members_as_percent_of_their_mean_size": 60.0}}}, {"quantity": "activation energy of that mover's dilute flux in the easiest direction less the perfect crystal's, in eV (with the segregation energy counted)", "methods_and_checks": ["r²SCAN forms and saddles in the DFT code, from a learned potential's search, with the other methods as single points on those structures, scaled to their own lattices. They're at 0 K, with one defect in a small periodic cell. Each activation energy counts from the lowest state in its own cell, so a boundary that binds the mover can have a higher one than the crystal and still carry more. H, B, C, N and O were made to travel only as interstitials. This sort missed its lab check, of activation energies in metals. Differences between guests in one metal were off by 0.41 eV, or 148% of their measured size. Differences between metals' self-diffusion were off by 0.50 eV, or 54% of their measured size. Most guests' measurements are of the triple product, which includes segregation, and were compared with the route's top over the guest in the perfect crystal. The median of three of our higher-energy boundaries stood for a polycrystal. Each was taken in its easiest direction, though a real polycrystal needs the harder ones too."], "members": [{"member": "Σ11 (113)[1-10] symmetric tilt boundary", "r²SCAN": -0.41, "PBEsol": -0.49, "RPBE": -0.37}, {"member": "Σ5 (210)[001] symmetric tilt boundary", "note": "For N as an interstitial, at the boundary: its highest hop along [1-20] moves 5 atoms at once, by 6.5 Å in all, in a cell only 8.2 Å wide, so its barrier may depend on that width.", "r²SCAN": -0.8, "PBEsol": -1.01, "RPBE": -0.71}, {"member": "Σ5 (310)[001] symmetric tilt boundary", "r²SCAN": -0.89, "PBEsol": -1.13, "RPBE": -0.78}], "agreement": {"margin": 0.05, "all methods": {"on_each_member's_sign": {"agree": 3, "disagree": 0}, "on_each_pair's_order": {"agree": 3, "disagree": 0}}, "PBEsol against r²SCAN": {"on_each_member's_sign": {"agree": 3, "disagree": 0}, "on_each_pair's_order": {"agree": 3, "disagree": 0}, "mean_difference": -0.177, "mean_absolute_difference_as_percent_of_the_mean_size": 25.2, "mean_absolute_difference_in_changes_between_members_as_percent_of_their_mean_size": 33.3}, "RPBE against r²SCAN": {"on_each_member's_sign": {"agree": 3, "disagree": 0}, "on_each_pair's_order": {"agree": 3, "disagree": 0}, "mean_difference": 0.08, "mean_absolute_difference_as_percent_of_the_mean_size": 11.4, "mean_absolute_difference_in_changes_between_members_as_percent_of_their_mean_size": 14.6}}}]}